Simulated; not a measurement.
{"reaction": "MoOCl4 + HBr → MoOBrCl3 + HCl", "what": "Protolysis in the gas: the Br of HBr takes the place of Cl on Mo, and that leaves with its H.", "about": "One reaction of two uncharged molecules in the gas. The first is a precursor for atomic layer or chemical vapour deposition, a fragment of one or the product of its earlier exchanges, and the other a co-reactant, etchant, by-product or radical that it may meet. Such reactions run where doses overlap, and are only analogues of those on a surface. The reaction was listed by rule, so the same pair may react faster in another way, and its molecules may never have been made. Each is taken as a monomer, though some, such as BH3 and many of Al's, dimerise. Formulas show which atoms are joined, and no multiple bonds.", "method": {"program": "PySCF 2.15.1, in Gaussian basis sets with density fitting. Elements beyond Kr have scalar-relativistic core potentials, and lighter ones no relativity.", "search": "The learned potential OrbMol-v2 searched each molecule's shapes, conformers and spins. It sought the path from random guesses with the bonds half made, and by drawing the free molecules together, and followed each saddle down on both sides. Isomers of one complex are taken to interconvert freely.", "structures": "The lowest few forms of each molecule and the lowest path's saddles were relaxed in ωB97X-D3(BJ), in def2-TZVP with def2-SVP on C and H. So were that path's intermediates, and the reactants' complex and the deepest one where the potential binds them by over 34 kJ/mol, in one whole spin. That functional also gave the harmonic vibrations (by finite differences), the dipoles, the Mayer bond orders and the Hirshfeld charges, whose free atoms are spherical, spin-restricted Hartree–Fock ones.", "energies": "Single points on those structures in def2-TZVPD, with no counterpoise correction. ωB97M-V is the main method, and each molecule has the spin that is lowest in it. Open shells are unrestricted, and so is a singlet saddle, pair's complex or molecule with a partly filled d shell, where ωB97X-D3(BJ) finds that lower. Those states were tested for stability only in that functional, from which the others start. The d⁰ molecules of Cr, Ru and Os were tested too, unless a doubt says otherwise, but are taken as open shells only where all four functionals prefer that by 8 kJ/mol or more, since exact exchange favours it. Other singlet molecules are restricted and untested. r²SCAN has no exact exchange, and usually puts barriers too low. Spin–orbit coupling is left out, but for the levels of free O, OH and halogen atoms, which are from separate first-order PBE0 runs in our DFT code.", "CCSD(T)": "On restricted Hartree–Fock orbitals with a frozen core, in def2-TZVPP, plus MP2's change on going to def2-QZVPP. It isn't extrapolated to a complete basis. Transition metals' outer s and p shells, and the d shells of Ga to Br and In to I, are correlated in these valence bases with no counterpoise correction, which overbinds their saddles and complexes (by up to 26 kJ/mol, or 39%, in a few tests in MP2).", "thermal_terms": "Ideal gases at 1 bar, of rigid rotors with unscaled harmonic vibrations, each in one conformer. The entropy of modes under about 100 cm⁻¹ is damped by Grimme's formula. All the methods share these terms.", "rates": "Transition-state theory from the free reactants over each saddle, with Eckart's tunnelling. That is in series with their meeting, as hard spheres 5 Å across, and with the products' parting, by detailed balance with such a meeting (or for a single product, with its falling apart at kT/h). They're forward rates, in the limit of high pressure, with any complex in a steady state. An error of 10 kJ/mol changes one eightfold at 300 °C. The shared entropies' error can be tenfold too, and isn't in the spread."}, "known_errors": ["Against measurements on small molecules, ωB97M-V missed three of our five marks. Its reaction enthalpies are off by 7 kJ/mol on average (8%) in 27 cases with no transition metal, which passed, and by 20 (24%) in 14 with one, which missed. Its 16 rates of abstraction are off threefold on average, which passed. Its 12 other rates are off twentyfold, and their changes between like cases by 106%, which missed. The worst are its only two of transition metals: Ti(NMe2)4 with NH3 is ten million times too slow, for no known reason, and Fe(CO)4 with H2, which changes spin, 20,000 times too fast. Its 20 activation energies are off by 7 kJ/mol (42%), which missed. In that order CCSD(T), which lacks that Ti case, is off by 6%, 16%, elevenfold, eightfold and 21%. Four more cases have no calculated rate. Nearly all the rates are of silanes and germanes, and none is of Mo, W, Ru, Rh or Ir, nor of an exchange between centres, a silylation, an addition to an oxo or a transfer of O.", "In 47 random cases with a rate, most of them small, a separate search from other random starts gave one over ten times higher in 1 (2%), by 300,000 times, and over ten times lower in 2.", "DFT refines only the potential's lowest saddle for a stage, unless that fails. "], "molecules": {"MoOCl4": {"spin": "singlet", "reacting_bonds": ["Mo–Cl 2.27 Å, order 1.09"], "charges_e": ["Mo +0.82"], "dipole_D": 0.01, "symmetry_number": 4}, "HBr": {"spin": "singlet", "reacting_bonds": ["H–Br 1.42 Å, order 0.99"], "dipole_D": 0.95, "symmetry_number": 1}, "MoOBrCl3": {"spin": "singlet", "reacting_bonds": ["Mo–Br 2.42 Å, order 1.11"], "charges_e": ["Mo +0.79"], "dipole_D": 0.14, "symmetry_number": 1}, "HCl": {"spin": "singlet", "reacting_bonds": ["H–Cl 1.28 Å, order 0.99"], "dipole_D": 1.26, "symmetry_number": 1}}, "reaction_enthalpy_at_298_K_kJ_mol": {"ωB97M-V": -2.7, "PW6B95-D3(BJ)": -5.7, "PBE0-D3(BJ)": -5.4, "r²SCAN-D4": -2.4, "CCSD(T)": -6.7, "range": "4.3 kJ/mol, of values near zero", "signs": "agree"}, "of_which_zero_point_kJ_mol": 0.5, "reaction_entropy_at_298_K_J_mol_K": 10.9, "ωB97M-V_reaction_free_energy_at_1_bar_kJ_mol": {"100 °C": -6.7, "200 °C": -7.6, "300 °C": -8.6, "400 °C": -9.6}, "paths": [{"whole_spin": "singlet", "tries": 192, "path": "The lowest found. A lower one may exist.", "stages": [{"saddle_between": "the reactants' complex and the products' complex, by descents in DFT", "imaginary_mode_cm-1": "400i", "enthalpy_over_the_free_reactants_at_298_K_kJ_mol": {"ωB97M-V": 38.7, "PW6B95-D3(BJ)": 32.1, "PBE0-D3(BJ)": 26.2, "r²SCAN-D4": 25.7, "CCSD(T)": 32.7, "range": "13.0 kJ/mol, 42% of their mean size", "signs": "agree"}, "of_which_zero_point_kJ_mol": -1.3, "entropy_at_298_K_J_mol_K": -147.7, "parting": ["Mo–Cl 2.59 Å, order 0.59", "H–Br 1.78 Å, order 0.37"], "forming": ["Mo–Br 2.77 Å, order 0.61", "H–Cl 1.48 Å, order 0.54"], "charge_on_the_first_reactants_atoms_e": 0.13, "structure_Å": "Mo 0.00 0.00 0.00; Cl 0.59 1.57 1.44; Cl 1.65 -1.44 0.53; Cl -0.24 -1.59 -2.04; Cl -1.31 1.32 -1.28; O -1.21 -0.81 0.74; Br 1.87 0.75 -1.90; H 0.85 -0.63 -2.35"}]}], "rates": {"°C": [100, 200, 300, 400], "log10_rate_constant_cm3_per_molecule_and_s": {"ωB97M-V": [-19.5, -18.2, -17.3, -16.6], "PW6B95-D3(BJ)": [-18.6, -17.5, -16.7, -16.1], "PBE0-D3(BJ)": [-17.7, -16.8, -16.1, -15.7], "r²SCAN-D4": [-17.7, -16.7, -16.1, -15.6], "CCSD(T)": [-18.7, -17.5, -16.7, -16.2], "range": [1.8, 1.5, 1.2, 1.0]}, "ωB97M-V_log10_chance_per_collision": [-9.9, -8.7, -7.8, -7.2], "ωB97M-V_limited_at_300_°C_by": "a saddle", "ωB97M-V_tunnelling_factor_at_the_highest_saddle": [1.1, 1.1, 1.0, 1.0]}, "run_times": ["search over shapes, conformers and spins, with the learned potential OrbMol-v2, 4 runs (2 to 6 atoms): 10 to 31 s each on 4 vCPUs (AMD EPYC, Intel Xeon).", "ωB97X-D3(BJ) relaxations and vibrations, and single points in four functionals, in PySCF, 2 runs (6 atoms): 326 to 347 s each on 8 vCPUs (AMD EPYC).", "ωB97X-D3(BJ) relaxations and vibrations, and single points in four functionals, in PySCF, 2 runs (2 atoms): 8 to 10 s each on 4 vCPUs (AMD EPYC).", "search for a reaction's path, with the learned potential OrbMol-v2, 2 runs (8 atoms): 116 to 305 s each on 16 vCPUs (AMD EPYC).", "ωB97X-D3(BJ) saddle search and vibrations, and single points in four functionals, in PySCF (8 atoms): 3,157 s on 8 vCPUs (AMD EPYC).", "CCSD(T) in a triple-zeta basis, and MP2 in that and a quadruple-zeta one, in PySCF, 2 runs (6 to 8 atoms): 1,171 to 3,121 s each on 16 vCPUs (AMD EPYC).", "CCSD(T) in a triple-zeta basis, and MP2 in that and a quadruple-zeta one, in PySCF (6 atoms): 504 s on 8 vCPUs (AMD EPYC).", "CCSD(T) in a triple-zeta basis, and MP2 in that and a quadruple-zeta one, in PySCF, 2 runs (2 atoms): 4 to 6 s each on 4 vCPUs (AMD EPYC)."]}